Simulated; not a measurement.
{"material": "amorphous Y₃₉Si₃₇Sr₂₄ oxide", "family": "silicate, aluminate and oxynitride glasses", "design": {"Al": 0, "Mg": 0, "Sr": 24, "La": 0, "Y": 39, "Sc": 0, "Ta": 0, "Ti": 0, "nitrogen": 0}, "nominal_atomic_percent": {"Y": 15.21, "Si": 14.43, "Sr": 9.36, "O": 61.01}, "method": "One small cell of this glass, which a learned potential quenched from the melt. r²SCAN in the DFT code relaxed the atoms without spin, in a cell whose volume the potential had set, and HSE06 was run on the result. A gap lies between a cell's highest filled and lowest empty levels at Γ, so tail and defect states count. The formation energy is from the elements' crystals and O₂ and N₂ molecules, with no correction. The quench is many orders of magnitude faster than any real melt's, and the glass has no hydrogen or pores, so a deposited film may be denser or lighter. This composition may crystallise or unmix when it is really melted.", "check_against_measurements": "None of these values has been checked against measurements.", "atoms_in_the_cell": {"O": 47, "Si": 11, "Sr": 7, "Y": 12}, "shows_crystalline_order": false, "formation_energy_ev_per_atom": -3.399, "r2scan_gap_ev": 4.221, "hse06_gap_ev": 5.237, "relaxation": {"converged": true, "steps": 9, "energy_change_ev": -0.174, "largest_force_left_ev_per_angstrom": 0.021}, "structure_from_the_learned_potential": {"cubic_cell_side_angstrom": 10.347, "positions_angstrom": {"O": [[0.313, 3.098, 9.279], [8.2, 9.945, 0.041], [9.899, 5.709, 0.66], [9.949, 5.264, 3.402], [4.931, 6.065, 9.2], [5.547, 1.549, 6.901], [7.204, 4.409, 8.118], [7.422, 6.608, 6.546], [6.259, 1.169, 0.905], [5.555, 4.863, 4.487], [2.766, 2.311, 6.984], [8.71, 8.029, 4.315], [2.872, 7.125, 0.389], [1.821, 0.473, 9.169], [8.161, 1.284, 7.735], [9.542, 5.621, 7.488], [7.624, 6.495, 1.85], [4.255, 2.634, 1.894], [6.828, 9.282, 2.159], [3.506, 8.672, 8.129], [1.082, 3.86, 1.767], [3.521, 6.766, 4.199], [0.67, 8.83, 1.422], [7.549, 7.305, 9.346], [1.781, 5.91, 7.28], [6.759, 9.495, 6.824], [2.877, 4.579, 9.933], [5.512, 9.199, 10.159], [6.042, 3.469, 10.296], [3.003, 1.727, 4.405], [4.706, 6.583, 6.476], [0.606, 2.617, 5.46], [4.776, 5.72, 1.329], [2.823, 9.844, 5.765], [2.577, 9.774, 3.029], [5.988, 7.389, 4.202], [9.916, 9.346, 6.348], [0.783, 7.405, 5.063], [2.527, 4.215, 5.078], [8.447, 4.402, 5.543], [7.469, 1.054, 5.117], [8.722, 3.548, 1.804], [0.051, 7.727, 9.21], [0.825, 1.108, 1.87], [0.113, 9.883, 3.84], [4.874, 10.236, 4.051], [4.077, 1.87, 9.709]], "Si": [[7.015, 0.814, 6.732], [4.943, 6.325, 4.88], [6.695, 9.935, 0.665], [3.803, 5.853, 0.018], [5.104, 2.309, 0.562], [2.234, 2.704, 5.515], [10.104, 8.643, 4.89], [1.029, 9.991, 2.463], [9.983, 4.607, 1.88], [8.039, 5.136, 6.965], [3.313, 0.093, 4.36]], "Sr": [[4.521, 8.12, 2.187], [4.666, 4.009, 7.816], [0.199, 1.255, 7.474], [9.471, 2.066, 3.667], [3.114, 4.68, 2.798], [8.288, 2.275, 9.941], [5.525, 2.39, 4.144]], "Y": [[6.787, 5.492, 0.129], [8.873, 7.901, 7.691], [1.82, 8.742, 9.752], [7.754, 5.96, 3.925], [9.001, 7.871, 0.764], [0.467, 5.138, 5.554], [6.904, 9.341, 4.362], [5.637, 7.9, 8.206], [3.722, 0.555, 7.916], [0.752, 5.276, 9.115], [1.878, 2.34, 0.236], [2.696, 7.574, 6.268]]}}, "structure_relaxed_by_dft": {"cubic_cell_side_angstrom": 10.347, "positions_angstrom": {"O": [[0.324, 3.148, 9.24], [8.175, 9.98, 10.288], [9.902, 5.751, 0.675], [9.882, 5.187, 3.417], [4.952, 5.999, 9.192], [5.557, 1.583, 6.865], [7.363, 4.399, 8.277], [7.325, 6.664, 6.793], [6.229, 1.165, 0.926], [5.595, 4.875, 4.474], [2.742, 2.315, 6.951], [8.699, 8.004, 4.466], [2.853, 7.039, 0.308], [1.798, 0.479, 9.131], [8.171, 1.31, 7.661], [9.569, 5.773, 7.548], [7.625, 6.498, 1.909], [4.196, 2.649, 1.854], [6.948, 9.279, 2.108], [3.491, 8.651, 8.134], [0.935, 3.758, 1.781], [3.529, 6.74, 4.144], [0.686, 8.768, 1.445], [7.553, 7.309, 9.475], [1.794, 5.868, 7.262], [6.76, 9.524, 6.808], [2.885, 4.511, 10.003], [5.503, 9.193, 10.176], [5.966, 3.446, 10.247], [2.982, 1.714, 4.373], [4.671, 6.571, 6.447], [0.599, 2.646, 5.423], [4.788, 5.698, 1.333], [2.893, 9.838, 5.758], [2.589, 9.73, 3.035], [5.99, 7.397, 4.24], [10.022, 9.33, 6.39], [0.817, 7.386, 5.023], [2.536, 4.221, 5.03], [8.456, 4.55, 5.664], [7.451, 1.067, 5.052], [8.59, 3.636, 1.705], [0.061, 7.806, 9.236], [0.842, 1.039, 1.853], [0.094, 9.844, 3.839], [4.893, 10.284, 3.996], [4.06, 1.796, 9.697]], "Si": [[7.014, 0.841, 6.674], [4.924, 6.312, 4.861], [6.704, 9.95, 0.626], [3.835, 5.792, 0.011], [5.06, 2.283, 0.544], [2.231, 2.716, 5.476], [10.129, 8.621, 4.939], [1.041, 9.93, 2.482], [9.902, 4.626, 1.861], [8.069, 5.235, 7.107], [3.332, 0.09, 4.339]], "Sr": [[4.594, 8.075, 2.151], [4.785, 3.883, 7.901], [0.206, 1.294, 7.44], [9.597, 2.095, 3.514], [2.989, 4.7, 2.731], [8.236, 2.33, 9.833], [5.504, 2.413, 4.076]], "Y": [[6.852, 5.437, 0.197], [8.838, 8.027, 7.783], [1.839, 8.76, 9.784], [7.743, 5.957, 3.97], [8.959, 7.897, 0.816], [0.442, 5.158, 5.598], [6.91, 9.349, 4.34], [5.649, 7.818, 8.197], [3.699, 0.515, 7.858], [0.793, 5.344, 9.149], [1.867, 2.331, 0.199], [2.693, 7.56, 6.288]]}}, "run_times": ["a learned potential's quench at 7 K/ps in LAMMPS, 4 melts to a run, 4 runs (398 to 402 atoms): 2,899 to 3,041 s each on 4 vCPUs (AMD EPYC).", "a learned potential's quench of 6 small cells in LAMMPS (80 atoms): 173 s on 4 vCPUs (AMD EPYC).", "r²SCAN relaxation, 6 runs (77 to 82 atoms): 38 to 109 s each on 16 vCPUs (Intel Xeon).", "r²SCAN single point, 6 runs (77 to 82 atoms): 8 to 16 s each on 16 vCPUs (Intel Xeon).", "HSE06 single point, 6 runs (77 to 82 atoms): 21 to 38 s each on 16 vCPUs (Intel Xeon)."]}